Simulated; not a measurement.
{"material": "amorphous Si₅₇Sc₂₃Y₂₀ oxynitride with 29% N", "family": "silicate, aluminate and oxynitride glasses", "design": {"Al": 0, "Mg": 0, "Sr": 0, "La": 0, "Y": 20, "Sc": 23, "Ta": 0, "Ti": 0, "nitrogen": 29}, "nominal_atomic_percent": {"Si": 22.27, "Sc": 8.99, "Y": 7.82, "O": 43.25, "N": 17.67}, "method": "One small cell of this glass, which a learned potential quenched from the melt. r²SCAN in the DFT code relaxed the atoms without spin, in a cell whose volume the potential had set, and HSE06 was run on the result. A gap lies between a cell's highest filled and lowest empty levels at Γ, so tail and defect states count. The formation energy is from the elements' crystals and O₂ and N₂ molecules, with no correction. The quench is many orders of magnitude faster than any real melt's, and the glass has no hydrogen or pores, so a deposited film may be denser or lighter. This composition may crystallise, unmix or lose nitrogen when it is really melted.", "check_against_measurements": "None of these values has been checked against measurements.", "atoms_in_the_cell": {"N": 14, "O": 36, "Sc": 7, "Si": 18, "Y": 7}, "shows_crystalline_order": false, "formation_energy_ev_per_atom": -2.703, "r2scan_gap_ev": 3.492, "hse06_gap_ev": 4.656, "relaxation": {"converged": true, "steps": 7, "energy_change_ev": -0.139, "largest_force_left_ev_per_angstrom": 0.052}, "structure_from_the_learned_potential": {"cubic_cell_side_angstrom": 10.138, "positions_angstrom": {"N": [[6.055, 6.54, 9.677], [9.221, 2.14, 0.053], [0.468, 4.287, 1.44], [4.867, 1.836, 0.579], [5.465, 9.307, 10.088], [1.431, 9.58, 3.497], [9.167, 0.246, 4.958], [7.844, 8.658, 7.024], [3.386, 1.721, 3.184], [9.588, 7.883, 4.557], [6.978, 8.136, 4.716], [4.849, 8.186, 6.355], [8.398, 2.908, 2.637], [1.133, 2.065, 4.643]], "O": [[2.919, 4.832, 2.796], [0.71, 1.54, 1.981], [3.965, 7.146, 1.125], [5.456, 0.562, 5.339], [3.467, 0.609, 8.763], [4.225, 5.732, 5.085], [1.171, 8.315, 0.082], [2.314, 7.427, 5.658], [0.218, 9.614, 7.717], [7.03, 5.349, 3.345], [8.855, 9.269, 2.362], [5.952, 0.658, 2.595], [0.777, 4.898, 4.169], [3.866, 6.25, 7.744], [6.186, 7.75, 2.1], [2.942, 3.766, 8.97], [4.21, 2.728, 6.237], [8.732, 2.785, 7.495], [5.808, 1.435, 7.645], [1.117, 6.698, 2.185], [1.304, 2.007, 7.829], [3.693, 8.336, 3.668], [0.377, 4.255, 8.779], [1.76, 4.452, 6.623], [6.599, 4.392, 1.044], [9.723, 7.076, 8.119], [8.389, 6.417, 0.977], [8.76, 4.911, 5.783], [6.469, 6.27, 7.036], [5.553, 3.256, 2.951], [2.672, 9.916, 5.875], [5.66, 4.295, 8.258], [6.857, 2.919, 5.56], [8.725, 9.267, 9.618], [2.895, 10.07, 0.964], [8.14, 4.662, 9.149]], "Sc": [[4.544, 2.679, 8.806], [0.864, 0.774, 6.269], [4.388, 10.057, 7.082], [8.044, 7.176, 3.003], [5.486, 9.346, 3.86], [2.337, 8.252, 1.675], [7.401, 4.283, 6.991]], "Si": [[9.84, 9.383, 3.671], [5.399, 7.775, 0.601], [5.363, 5.871, 8.268], [1.775, 1.274, 3.27], [3.815, 6.831, 6.194], [7.037, 3.898, 2.559], [1.295, 5.121, 2.635], [9.123, 8.612, 8.188], [5.661, 1.999, 6.084], [9.783, 2.829, 1.56], [2.49, 8.821, 4.681], [1.692, 3.595, 8.001], [9.165, 3.282, 8.957], [4.814, 1.884, 2.306], [6.499, 7.788, 6.349], [8.419, 8.896, 5.415], [7.311, 5.533, 0.154], [4.223, 0.309, 0.093]], "Y": [[7.519, 0.313, 0.857], [9.151, 2.935, 4.802], [0.29, 6.153, 5.991], [4.784, 5.926, 2.958], [0.94, 0.314, 9.716], [0.266, 6.276, 0.022], [2.837, 3.629, 4.78]]}}, "structure_relaxed_by_dft": {"cubic_cell_side_angstrom": 10.138, "positions_angstrom": {"N": [[6.041, 6.534, 9.693], [9.211, 2.149, 0.05], [0.477, 4.266, 1.448], [4.882, 1.826, 0.577], [5.453, 9.31, 10.106], [1.43, 9.571, 3.491], [9.169, 0.221, 4.952], [7.859, 8.628, 7.009], [3.376, 1.729, 3.163], [9.563, 7.841, 4.541], [6.965, 8.124, 4.714], [4.854, 8.226, 6.406], [8.405, 2.905, 2.653], [1.135, 2.056, 4.65]], "O": [[2.933, 4.798, 2.821], [0.688, 1.517, 1.983], [3.952, 7.169, 1.139], [5.49, 0.587, 5.333], [3.501, 0.645, 8.747], [4.218, 5.759, 5.125], [1.122, 8.327, 0.103], [2.321, 7.463, 5.662], [0.204, 9.599, 7.707], [7.014, 5.343, 3.322], [8.841, 9.231, 2.375], [5.953, 0.667, 2.591], [0.761, 4.863, 4.162], [3.851, 6.267, 7.757], [6.188, 7.755, 2.097], [2.941, 3.703, 8.961], [4.228, 2.683, 6.259], [8.689, 2.8, 7.508], [5.857, 1.441, 7.636], [1.174, 6.66, 2.164], [1.262, 1.998, 7.813], [3.725, 8.371, 3.675], [0.39, 4.243, 8.794], [1.747, 4.429, 6.625], [6.644, 4.354, 1.013], [9.731, 7.069, 8.143], [8.384, 6.408, 0.996], [8.75, 4.938, 5.795], [6.437, 6.271, 7.03], [5.543, 3.267, 2.941], [2.681, 9.959, 5.849], [5.657, 4.3, 8.269], [6.868, 2.963, 5.548], [8.683, 9.259, 9.607], [2.871, 10.075, 0.924], [8.17, 4.704, 9.133]], "Sc": [[4.568, 2.67, 8.808], [0.847, 0.774, 6.255], [4.393, 10.111, 7.058], [8.036, 7.172, 2.991], [5.526, 9.377, 3.865], [2.307, 8.277, 1.661], [7.404, 4.296, 6.993]], "Si": [[9.847, 9.349, 3.671], [5.39, 7.778, 0.616], [5.347, 5.875, 8.276], [1.769, 1.274, 3.268], [3.818, 6.877, 6.214], [7.039, 3.888, 2.544], [1.313, 5.095, 2.639], [9.127, 8.596, 8.198], [5.699, 2.013, 6.091], [9.775, 2.816, 1.557], [2.517, 8.842, 4.675], [1.685, 3.575, 8.001], [9.164, 3.296, 8.956], [4.814, 1.888, 2.299], [6.497, 7.79, 6.348], [8.419, 8.879, 5.407], [7.317, 5.53, 0.146], [4.215, 0.315, 0.087]], "Y": [[7.474, 0.308, 0.82], [9.174, 2.974, 4.792], [0.304, 6.148, 5.987], [4.751, 5.949, 2.998], [0.954, 0.329, 9.705], [0.265, 6.248, 0.048], [2.855, 3.59, 4.793]]}}, "run_times": ["a learned potential's quench at 7 K/ps in LAMMPS, 4 melts to a run, 4 runs (399 to 402 atoms): 3,826 to 3,979 s each on 4 vCPUs (AMD EPYC).", "a learned potential's quench of 6 small cells in LAMMPS (79 atoms): 297 s on 4 vCPUs (AMD EPYC).", "r²SCAN relaxation, 6 runs (79 to 82 atoms): 45 to 120 s each on 16 vCPUs (Intel Xeon).", "r²SCAN single point, 6 runs (79 to 82 atoms): 9 to 14 s each on 16 vCPUs (AMD EPYC, Intel Xeon).", "HSE06 single point, 6 runs (79 to 82 atoms): 20 to 33 s each on 16 vCPUs (Intel Xeon)."]}